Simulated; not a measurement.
{"formula": "Cs3TiF8", "space_group": "Cmcm", "property": "magnetic ground state among collinear orders", "method": {"name": "r²SCAN", "program": "dft", "known_error": "On insulators without a U in our tests, it told rightly whether a magnet has a net moment or is an antiferromagnet in 124 of 135, missed measured ordered moments by 0.4 μB on average, and gave an order to 9 of 22 that really have none. Its competing phases and elements may have used any of our builds. Put on one zero, their energies agreed within 0.13 meV per atom in nine of ten, but about one magnetic run in fifty ended in another state."}, "notes": ["The moments are spins alone, and a site's is that within a sphere whose radius is about 0.4 of its atom's shortest bond.", "A label such as F1 counts that element's sites, in the structure's order.", "Where the moments lie on non-metals, the gap in r²SCAN can be far narrower than a hybrid functional's."], "caution": "Some of these results are doubtful; see the notes after them.", "values": {"magnetic_order": "ferromagnetic", "kind_of_order_is_decided_in_this_method": false, "net_moment_μB_per_formula_unit": 1.0, "magnetisation_T": 0.045, "site_moments_μB": {"F1": 0.47}, "list_of_orders": [{"order": "spins opposed in half of the F1–F1 pairs at 2.99 Å and 1/4 at 7.91 Å", "energy_meV_per_magnetic_atom": -0.2}, {"order": "spins opposed in all of the F1–F1 pairs at 2.99 Å and half at 7.91 Å", "energy_meV_per_magnetic_atom": -0.1}, {"order": "spins opposed in all of the F1–F1 pairs at 2.99 Å and all at 7.91 Å", "energy_meV_per_magnetic_atom": -0.1}, {"order": "spins opposed in all of the F1–F1 pairs at 2.99 Å and none at 7.91 Å", "energy_meV_per_magnetic_atom": -0.1}, {"order": "parallel spins", "energy_meV_per_magnetic_atom": 0}]}, "structure": {"cell": {"a": 8.564, "b": 16.962, "c": 7.093}, "sites": [["Cs", "4c", 0, 0.1946, 0.25], ["Cs", "8g", 0.2462, 0.9251, 0.25], ["Ti", "4c", 0, 0.6681, 0.25], ["F", "8f", 0, 0.0545, 0.0394], ["F", "8f", 0, 0.3378, 0.0153], ["F", "8g", 0.1513, 0.748, 0.25], ["F", "8g", 0.1587, 0.5919, 0.25]], "relaxed_in": "r²SCAN", "starting_structure": "a guess, made by putting other elements into another crystal's structure, and relaxing or resizing it with learned potentials"}, "ground_state": {"method": "r²SCAN", "program": "dft", "energy_above_hull_meV_per_atom": 31}, "notes_on_the_results": {"notes": ["By their coarse meshes of k-points, the list's energies can be several meV off.", "The lowest orders that were compared lie within 1 meV per magnetic atom of each other, so in this method the crystal would order only below about 10 K, if at all, unless other pairs of spins couple more strongly.", "The magnetic order is undecided, since the lowest states are too close to rank with confidence. One of them has opposed spins and no net moment, and the values are for another.", "No state is clearly lower than this one, of those found from 17 collinear starts. The list's distances and energies, per magnetic atom, are from rougher runs with fewer k-points, on the structure relaxed from parallel spins. With the full k-points, and relaxed only where that promised a gain, the best other state (spins opposed in all of the pairs at 2.99 Å and none at 7.91 Å) lies 0.1 meV per magnetic atom lower. That is so slight that parallel spins are shown by convention. The gap depends on the order: in r²SCAN and on the same k-points, another state, with opposed spins and no net moment, has a gap that is 0.16 eV wider. The list leaves out further states, from 0.0 up. The atoms that count as magnetic here are 1/4 of the F."]}}